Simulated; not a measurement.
{"material": "amorphous C₅₀Si₃₉B₁₁ at 1.552 g/cm³", "nominal_atomic_percent": {"B": 11.0, "C": 50.0, "Si": 39.0}, "how_its_cells_were_made": "Learned potentials, and not DFT, cooled six melts of 100 to 160 atoms. What became of them is those potentials' outcome in so small a cell, and needn't hold for a real film.", "remarks": ["Some of these results are doubtful; see the notes after them."], "no_result": "Its thermal conductivity was to be calculated by the theory of Allen and Feldman, in r²SCAN+rVV10 by the DFT code. Our mean needs 3 amorphous cells with a value, and it had 0.", "notes_on_the_results": {"remarks": ["4 of the 6 melts ended with crystallites or stacked layers, and are left out.", "At this density 2 of the 6 melts ended with a large hole, or with no network that runs through the cell in all three directions, and are left out."]}}